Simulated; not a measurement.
{"formula": "Ca28Al11", "space_group": "Imm2", "property": "Bader charges", "method": {"name": "r²SCAN, with Bader's analysis of the density", "program": "our DFT code", "known_error": "In our tests on over 100 crystals, our DFT code's and VASP's mean charges of an element differed by 0.01 e in the median, and by about 0.3 e at most, in perchlorates, where our DFT code's match a calculation with all the electrons."}, "notes": ["Sites are numbered by element in the order of the structure's list, and are given only where an element's atoms differ by 0.05 e or more.", "A Bader charge is not an oxidation state: in a salt it's usually smaller, and in an alloy it also counts how the atoms share the space.", "Our own script averages the atoms' charges, and gives any maximum of the density on a bond between two like atoms of a non-metal or metalloid to those atoms.", "Electrons between the atoms, as in an electride, count as an atom's unless the density has a maximum there."], "structure": {"cell": {"a": 5.398, "b": 61.63, "c": 7.616}, "sites": [["Ca", "2a", 0, 0, 0], ["Ca", "2b", 0, 0.5, 0.1888], ["Ca", "4d", 0, 0.0441, 0.6271], ["Ca", "4d", 0, 0.0589, 0.0818], ["Ca", "4d", 0, 0.1177, 0.7674], ["Ca", "4d", 0, 0.1368, 0.2043], ["Ca", "4d", 0, 0.1765, 0.8333], ["Ca", "4d", 0, 0.2248, 0.2096], ["Ca", "4d", 0, 0.2371, 0.7408], ["Ca", "4d", 0, 0.294, 0.0643], ["Ca", "4d", 0, 0.3179, 0.6466], ["Ca", "4d", 0, 0.3536, 0.0232], ["Ca", "4d", 0, 0.4046, 0.6566], ["Ca", "4d", 0, 0.4162, 0.1347], ["Ca", "4d", 0, 0.4699, 0.795], ["Al", "2a", 0, 0, 0.4133], ["Al", "4d", 0, 0.0909, 0.4072], ["Al", "4d", 0, 0.1802, 0.4207], ["Al", "4d", 0, 0.2732, 0.4473], ["Al", "4d", 0, 0.3611, 0.4326], ["Al", "4d", 0, 0.4563, 0.3947]], "relaxed_in": "r²SCAN", "starting_structure": "a guess, made by putting other elements into another crystal's structure, and relaxing or resizing it with learned potentials"}, "values": {"mean_charges_e": {"Ca": 1.22, "Al": -3.1}, "charges_of_unlike_sites_e": {"Ca1": 1.22, "Ca2": 1.21, "Ca3": 1.24, "Ca4": 1.19, "Ca5": 1.19, "Ca6": 1.23, "Ca7": 1.22, "Ca8": 1.25, "Ca9": 1.2, "Ca10": 1.2, "Ca11": 1.22, "Ca12": 1.21, "Ca13": 1.24, "Ca14": 1.22, "Ca15": 1.2, "Al1": -3.06, "Al2": -3.14, "Al3": -3.06, "Al4": -3.12, "Al5": -3.08, "Al6": -3.1}, "mean_basin_volumes_Å3": {"Ca": 18.8, "Al": 67.3}}, "ground_state": {"method": "r²SCAN", "program": "our DFT code", "energy_above_hull_meV_per_atom": 9, "magnetic_order": "none"}, "run_times": {"this_property": ["Our DFT code, r²SCAN single point with Bader charges (39 atoms, 81 k-points): 59 s on 16 vCPUs (AMD EPYC)."]}}